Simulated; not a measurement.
{"material": "P4mm BaTiO₃(110) on R-3m B(11-20)", "family": "junctions of semiconductors and insulators", "design": {"substrate": "B", "film": "BaTiO3", "fit": 1}, "method": "One abrupt interface between two stoichiometric slabs in vacuum, at 0 K, with the film strained to the substrate. Indices are on the axes of each space group's standard setting. Each crystal was relaxed beforehand in r²SCAN+rVV10 in VASP. The learned potential PET-MAD ranked its faces and endings, and with D3 chose the arrangement, and but for magnetic metals and some other magnets set the film's thinning and inner displacements and each slab's far face, which DFT holds as they are. r²SCAN+rVV10 in our DFT code (PAW, 480 eV, dipole correction) relaxed up to 6 Å on each side of the interface, and the same atoms of each slab alone, for up to three pairs of endings. The values are those of the pair with the highest work of separation less the cost of its two cuts, which is the potential's less what the bare slabs gain in DFT. Band edges are those of the unstrained bulk crystals in HSE06, plus any spin–orbit shift from r²SCAN in VASP, lined up by the atoms' potentials in each slab's middle, and followed to the interface along any field there.", "check_against_measurements": {"summary": "The valence offsets were compared with published measurements on 103 pairs, whatever face was measured, and the conduction offsets on 40, many of them derived from measured gaps. They were 0.91 and 0.93 eV off (root mean square). Half of the valence offsets were within 0.38 eV, but 19 missed by over 1 eV, and the worst by 3.9 eV. Sorted afterwards, those with a face that is said to be made neutral by a partly filled plane, or with a warning of a field, did no better than predicting no change, and those with a gap of over 6 eV were about 1.2 eV off. The work and the dipole are unchecked. About a fifth of the library was added after this comparison: most of its magnets, ordered alloys and semimetals, every crystal of over 24 atoms, and those with Pr, Nd or a noble gas.", "properties": {"valence offset": {"bar": "missed, with a mean error in a change of 0.92 eV, against a bar of 0.35 and 1.76 for predicting no change", "least_change_taken_as_resolved": "0.95 eV"}, "conduction offset": {"bar": "missed, with a mean error in a change of 0.70 eV, against a bar of 0.35 and 1.42 for predicting no change", "least_change_taken_as_resolved": "0.95 eV"}}}, "known_limit": "Our DFT code often warns that a k-mesh, which is shifted off Γ, lacks the crystal's symmetry. For 107 bulk crystals with that warning, the HSE06 gaps were within 0.1 eV of VASP's. Its effect on the slabs is untested.", "warnings": ["Nothing tests how far the two crystals would react in time, or whether this interface could be grown. Other faces, endings or oxygen contents can give very different values."], "caution": "Some of these results are doubtful; see the notes after them.", "substrate": {"formula": "B", "space_group": "R-3m", "lattice_lengths_A": [4.896, 4.896, 12.508], "face": "(11-20)", "cells_in_the_ending": 1, "outer_planes_before_relaxing": "B₂, B₂ at 0.6 Å, B₄ at 1.4 Å, B₄ at 2.4 Å (the cut goes through a plane of B₄, and leaves it partly filled, with B₂)", "hse06_gap_eV": 2.05, "r2scan_rvv10_gap_without_spin_orbit_coupling_eV": 1.59, "spin_orbit_coupling_included": false, "bare_ionisation_energy_eV": 4.12, "bare_electron_affinity_eV": 2.07}, "film": {"formula": "BaTiO3", "space_group": "P4mm", "lattice_lengths_A": [3.976, 3.976, 4.038], "face": "(110)", "cells_in_the_ending": 1, "outer_planes_before_relaxing": "O, BaTiO at 1.4 Å, O₂ at 2.8 Å (the cut goes through a plane of O₂, and leaves it partly filled, with O)", "on_the_relaxed_bare_face": "each element's outermost atom lies at a depth of 0.0 Å for O, 1.0 Å for Ba and 1.3 Å for Ti", "note": "The lattice lengths are the unstrained crystal's, and the bare levels the strained film's.", "hse06_gap_eV": 3.28, "r2scan_rvv10_gap_without_spin_orbit_coupling_eV": 2.21, "spin_orbit_coupling_included": true, "bare_ionisation_energy_eV": 6.98, "bare_electron_affinity_eV": 3.7}, "fit": "3 cells of BaTiO₃(110) on 2 of B(11-20), with [1-1-1] along [2-201], in 70.7 Å² and 273 atoms; the film is strained by +3.3% and +0.5% in the plane and −0.4% along its normal", "values": {"valence_offset_eV": -3.92, "conduction_offset_eV": -2.69, "work_of_separation_J_per_m2": 1.87, "shortest_distance_across_A": 1.42, "interface_dipole_eV": -1.06, "alignment": "a broken gap (type III), with the lower conduction edge in BaTiO₃ and the higher valence edge in B"}, "standard_errors": {"valence_offset_eV": 0.2, "conduction_offset_eV": 0.2, "interface_dipole_eV": 0.2}, "definitions": {"valence_offset_eV": "The film's valence edge less the substrate's.", "conduction_offset_eV": "The film's conduction edge less the substrate's.", "work_of_separation_J_per_m2": "The energy to part the interface into two relaxed slabs, with the film still strained.", "shortest_distance_across_A": "The shortest distance between an atom of the substrate and one of the film.", "interface_dipole_eV": "How far joining raises the film's levels against the substrate's, from where a common vacuum level puts them.", "standard_errors": "Rough allowances for tied endings, a field in a slab, charge in r²SCAN's bands or a semimetal's gap on the k-mesh. They aren't statistical, and leave out the method's own error."}, "search": ["the learned potential PET-MAD, with D3's dispersion, relaxed 32 placings, and has a work of separation of 2.16 J/m² for this one", "B ends, before relaxing and in one cell of its face, in B₂, B₂ at 0.6 Å, B₄ at 1.4 Å, B₄ at 2.4 Å (the cut goes through a plane of B₄, and leaves it partly filled, with B₂)", "BaTiO₃ ends, before relaxing and in one cell of its face, in O, BaTiO at 1.4 Å, O₂ at 2.8 Å (the cut goes through a plane of O₂, and leaves it partly filled, with O)"], "other_endings": [], "bonding": "shortest distance across 1.42 Å (O–B, the film's atom first); contacts within 1.17 times their covalent radii and 0.7 Å of both atoms' shortest: O–B 5.7 per nm² at 1.42–1.45 Å, Ti–B 2.8 per nm² at 2.41–2.53 Å, Ba–B 7.1 per nm² at 2.89–3.34 Å", "structure": {"cell_A": [[0.279, 7.019, 0.0], [-10.075, 0.0, 0.0], [0.0, 0.0, 50.4]], "symbols": "B B B B B B B B B B B B B B B B B B B B B B B B B B B B B B B B B B B B B B B B B B B B B B B B B B B B B B B B B B B B B B B B B B B B B B B B B B B B B B B B B B B B B B B B B B B B B B B B B B B B B B B B B B B B B B B B B B B B B B B B B B B B B B B B B B B B B B B B B B B B B B B B B B B B B B B B B B B B B B B B B B B B B B B B O Ba Ti O O O Ba Ti O O O Ba Ti O O O Ba Ti O O O Ba Ti O O O Ba Ti O O O Ba Ti O O O Ba Ti O O O Ba Ti O O O Ba Ti O O O Ba Ti O O O Ba Ti O O O Ba Ti O O O Ba Ti O O O Ba Ti O O O Ba Ti O O O Ba Ti O O O Ba Ti O O O Ba Ti O O O Ba Ti O O O Ba Ti O O", "substrate_atoms": 168, "positions_from_the_learned_potential_A": [[-4.2, 3.04, 6.57], [-0.55, 3.97, 6.56], [-0.55, 2.41, 7.09], [-4.21, 4.59, 7.09], [-3.18, 3.44, 7.89], [-1.57, 3.57, 7.88], [-0.63, 5.17, 7.92], [-4.12, 1.84, 7.92], [-4.07, 4.7, 8.77], [-0.68, 2.31, 8.76], [-1.49, 6.45, 8.77], [-3.27, 0.56, 8.76], [-0.59, 4.02, 9.31], [-4.16, 2.99, 9.32], [-3.07, 5.89, 9.38], [-1.68, 1.13, 9.38], [-0.56, 6.93, 10.27], [-4.2, 0.08, 10.27], [-3.18, 1.53, 10.27], [-1.58, 5.48, 10.27], [-1.67, 1.17, 11.14], [-3.09, 5.85, 11.13], [-4.18, 2.99, 11.26], [-0.58, 4.03, 11.26], [-3.24, 0.52, 11.7], [-1.52, 6.5, 11.7], [-0.7, 2.33, 11.83], [-4.06, 4.69, 11.83], [-3.21, 3.44, 12.71], [-1.55, 3.58, 12.71], [-0.54, 5.06, 12.71], [-4.21, 1.96, 12.71], [-4.06, 4.69, 13.58], [-0.7, 2.33, 13.58], [-1.52, 6.5, 13.71], [-3.24, 0.52, 13.71], [-0.58, 4.03, 14.15], [-4.18, 2.99, 14.15], [-3.08, 5.84, 14.28], [-1.68, 1.18, 14.28], [-0.55, 6.95, 15.15], [-4.21, 0.07, 15.15], [-3.2, 1.55, 15.15], [-1.56, 5.47, 15.15], [-1.68, 1.18, 16.02], [-3.08, 5.84, 16.02], [-4.18, 2.99, 16.16], [-0.58, 4.03, 16.16], [-3.24, 0.52, 16.6], [-1.52, 6.5, 16.6], [-0.7, 2.33, 16.73], [-4.06, 4.69, 16.73], [-3.21, 3.44, 17.6], [-1.55, 3.58, 17.6], [-0.54, 5.06, 17.6], [-4.21, 1.96, 17.6], [-4.06, 4.69, 18.47], [-0.7, 2.33, 18.47], [-1.52, 6.5, 18.61], [-3.24, 0.52, 18.61], [-0.6, 4.02, 19.03], [-4.15, 3.01, 19.03], [-3.1, 5.85, 19.19], [-1.66, 1.17, 19.18], [-0.56, 6.93, 20.05], [-4.2, 0.09, 20.05], [-3.17, 1.54, 20.05], [-1.59, 5.47, 20.06], [-1.68, 1.15, 20.94], [-3.08, 5.89, 20.95], [-4.12, 3.02, 20.98], [-0.61, 4.02, 21.02], [-3.27, 0.58, 21.56], [-1.48, 6.44, 21.56], [-0.72, 2.34, 21.61], [-4.09, 4.7, 21.57], [-3.2, 3.51, 22.48], [-1.55, 3.6, 22.52], [-0.57, 5.13, 22.43], [-4.11, 1.91, 22.39], [-4.23, 4.77, 23.3], [-0.73, 2.25, 23.39], [-0.47, 4.0, 23.88], [-4.05, 2.96, 23.92], [-9.24, 3.04, 6.57], [-5.59, 3.97, 6.56], [-5.59, 2.41, 7.09], [-9.24, 4.59, 7.09], [-8.22, 3.44, 7.89], [-6.61, 3.57, 7.88], [-5.67, 5.17, 7.92], [-9.16, 1.84, 7.92], [-9.11, 4.7, 8.77], [-5.72, 2.31, 8.76], [-6.52, 6.45, 8.77], [-8.31, 0.56, 8.76], [-5.63, 4.02, 9.31], [-9.2, 2.99, 9.32], [-8.11, 5.89, 9.38], [-6.72, 1.13, 9.38], [-5.6, 6.93, 10.27], [-9.23, 0.08, 10.27], [-8.21, 1.53, 10.27], [-6.62, 5.48, 10.27], [-6.7, 1.17, 11.14], [-8.13, 5.85, 11.13], [-9.22, 2.99, 11.26], [-5.62, 4.03, 11.26], [-8.28, 0.52, 11.7], [-6.56, 6.5, 11.7], [-5.74, 2.33, 11.83], [-9.09, 4.69, 11.83], [-8.25, 3.44, 12.71], [-6.59, 3.58, 12.71], [-5.58, 5.06, 12.71], [-9.25, 1.96, 12.71], [-9.09, 4.69, 13.58], [-5.74, 2.33, 13.58], [-6.56, 6.5, 13.71], [-8.28, 0.52, 13.71], [-5.62, 4.03, 14.15], [-9.22, 2.99, 14.15], [-8.12, 5.84, 14.28], [-6.71, 1.18, 14.28], [-5.59, 6.95, 15.15], [-9.25, 0.07, 15.15], [-8.24, 1.55, 15.15], [-6.59, 5.47, 15.15], [-6.71, 1.18, 16.02], [-8.12, 5.84, 16.02], [-9.22, 2.99, 16.16], [-5.62, 4.03, 16.16], [-8.28, 0.52, 16.6], [-6.56, 6.5, 16.6], [-5.74, 2.33, 16.73], [-9.09, 4.69, 16.73], [-8.25, 3.44, 17.6], [-6.59, 3.58, 17.6], [-5.58, 5.06, 17.6], [-9.25, 1.96, 17.6], [-9.09, 4.69, 18.47], [-5.74, 2.33, 18.47], [-6.56, 6.5, 18.61], [-8.28, 0.52, 18.61], [-5.63, 4.01, 19.03], [-9.21, 3.0, 19.04], [-8.13, 5.85, 19.15], [-6.7, 1.17, 19.17], [-5.6, 6.93, 20.03], [-9.24, 0.08, 20.02], [-8.22, 1.53, 20.04], [-6.62, 5.48, 20.02], [-6.71, 1.12, 20.93], [-8.12, 5.87, 20.89], [-9.26, 2.97, 20.98], [-5.61, 4.0, 20.93], [-8.31, 0.54, 21.52], [-6.54, 6.45, 21.51], [-5.68, 2.29, 21.55], [-9.09, 4.7, 21.54], [-8.24, 3.41, 22.34], [-6.61, 3.53, 22.33], [-5.68, 5.11, 22.26], [-9.24, 1.82, 22.33], [-9.18, 4.54, 23.21], [-5.51, 2.54, 23.2], [-5.85, 4.18, 23.73], [-9.09, 2.87, 23.74], [-1.69, 0.52, 43.84], [-9.32, 0.45, 42.85], [-2.5, 1.39, 42.55], [-4.18, 0.59, 42.62], [-3.31, 2.96, 41.4], [-1.72, 0.5, 41.16], [-0.82, 2.73, 39.86], [-0.73, 6.17, 39.9], [-2.23, 5.16, 39.9], [-1.63, 0.41, 38.5], [-3.21, 2.75, 38.48], [-9.31, 0.4, 37.09], [-2.65, 1.58, 37.09], [-4.09, 0.48, 37.09], [-3.21, 2.75, 35.7], [-1.63, 0.41, 35.68], [-0.82, 2.74, 34.29], [-0.78, 6.26, 34.29], [-2.22, 5.16, 34.29], [-1.63, 0.41, 32.9], [-3.21, 2.75, 32.88], [-9.31, 0.4, 31.49], [-2.65, 1.58, 31.49], [-4.09, 0.48, 31.49], [-3.25, 2.76, 30.08], [-1.65, 0.41, 30.01], [-0.86, 2.72, 28.8], [-0.71, 6.28, 28.58], [-2.15, 5.15, 28.64], [-1.63, 0.33, 27.18], [-3.29, 2.77, 27.27], [-9.27, 0.06, 25.15], [-2.57, 1.62, 25.81], [-4.09, 0.5, 26.0], [-1.48, 1.37, 24.25], [-4.86, 5.2, 43.84], [-2.42, 5.13, 42.85], [-5.67, 6.07, 42.55], [-7.36, 5.27, 42.62], [-6.76, 0.62, 41.4], [-4.89, 5.18, 41.16], [-4.27, 0.39, 39.86], [-4.18, 3.83, 39.9], [-5.68, 2.82, 39.9], [-4.8, 5.09, 38.5], [-6.67, 0.41, 38.48], [-2.41, 5.08, 37.09], [-5.82, 6.26, 37.09], [-7.26, 5.16, 37.09], [-6.67, 0.41, 35.7], [-4.8, 5.09, 35.68], [-4.28, 0.4, 34.29], [-4.23, 3.92, 34.29], [-5.68, 2.82, 34.29], [-4.8, 5.09, 32.9], [-6.67, 0.41, 32.88], [-2.41, 5.08, 31.49], [-5.82, 6.26, 31.49], [-7.26, 5.16, 31.49], [-6.66, 0.39, 29.99], [-4.79, 5.09, 30.02], [-4.19, 0.35, 28.71], [-4.18, 3.81, 28.7], [-5.7, 2.78, 28.73], [-4.76, 5.06, 27.21], [-6.84, 0.08, 26.59], [-2.29, 5.03, 25.86], [-5.25, 6.13, 25.78], [-6.36, 4.81, 24.89], [-4.01, 5.78, 24.24], [-8.31, 2.86, 43.84], [-5.87, 2.79, 42.85], [-9.12, 3.73, 42.55], [-0.73, 2.93, 42.62], [0.15, 5.3, 41.4], [-8.34, 2.84, 41.16], [-7.44, 5.07, 39.86], [-7.63, 1.49, 39.9], [-9.13, 0.48, 39.9], [-8.25, 2.75, 38.5], [-9.84, 5.09, 38.48], [-5.86, 2.74, 37.09], [-9.27, 3.92, 37.09], [-0.64, 2.82, 37.09], [-9.84, 5.09, 35.7], [-8.25, 2.75, 35.68], [-7.45, 5.08, 34.29], [-7.68, 1.58, 34.29], [-9.13, 0.48, 34.29], [-8.25, 2.75, 32.9], [-9.84, 5.09, 32.88], [-5.86, 2.74, 31.49], [-9.27, 3.92, 31.49], [-0.64, 2.82, 31.49], [-9.79, 5.05, 30.04], [-8.27, 2.7, 30.16], [-7.41, 5.15, 28.62], [-7.76, 1.62, 28.81], [-9.16, 0.47, 28.7], [-8.26, 2.82, 27.46], [-9.71, 5.18, 27.07], [-5.94, 2.52, 26.11], [-9.44, 3.64, 25.99], [-0.84, 2.72, 26.28], [-8.36, 2.48, 24.9]], "relaxed_positions_A": [[-4.2, 3.04, 6.57], [-0.55, 3.97, 6.56], [-0.55, 2.41, 7.09], [-4.21, 4.59, 7.09], [-3.18, 3.44, 7.89], [-1.57, 3.57, 7.88], [-0.63, 5.17, 7.92], [-4.12, 1.84, 7.92], [-4.07, 4.7, 8.77], [-0.68, 2.31, 8.76], [-1.49, 6.45, 8.77], [-3.27, 0.56, 8.76], [-0.59, 4.02, 9.31], [-4.16, 2.99, 9.32], [-3.07, 5.89, 9.38], [-1.68, 1.13, 9.38], [-0.56, 6.93, 10.27], [-4.2, 0.08, 10.27], [-3.18, 1.53, 10.27], [-1.58, 5.48, 10.27], [-1.67, 1.17, 11.14], [-3.09, 5.85, 11.13], [-4.18, 2.99, 11.26], [-0.58, 4.03, 11.26], [-3.24, 0.52, 11.7], [-1.52, 6.5, 11.7], [-0.7, 2.33, 11.83], [-4.06, 4.69, 11.83], [-3.21, 3.44, 12.71], [-1.55, 3.58, 12.71], [-0.54, 5.06, 12.71], [-4.21, 1.96, 12.71], [-4.06, 4.69, 13.58], [-0.7, 2.33, 13.58], [-1.52, 6.5, 13.71], [-3.24, 0.52, 13.71], [-0.58, 4.03, 14.15], [-4.18, 2.99, 14.15], [-3.08, 5.84, 14.28], [-1.68, 1.18, 14.28], [-0.55, 6.95, 15.15], [-4.21, 0.07, 15.15], [-3.2, 1.55, 15.15], [-1.56, 5.47, 15.15], [-1.68, 1.18, 16.02], [-3.08, 5.84, 16.02], [-4.18, 2.99, 16.16], [-0.58, 4.03, 16.16], [-3.24, 0.52, 16.6], [-1.52, 6.5, 16.6], [-0.7, 2.33, 16.73], [-4.06, 4.69, 16.73], [-3.21, 3.44, 17.6], [-1.55, 3.58, 17.6], [-0.54, 5.06, 17.6], [-4.21, 1.96, 17.6], [-4.06, 4.69, 18.47], [-0.7, 2.33, 18.47], [-1.52, 6.5, 18.61], [-3.24, 0.52, 18.61], [-0.59, 4.03, 19.04], [-4.17, 2.99, 19.04], [-3.09, 5.84, 19.2], [-1.67, 1.18, 19.2], [-0.56, 6.95, 20.07], [-4.2, 0.08, 20.07], [-3.19, 1.54, 20.06], [-1.58, 5.48, 20.06], [-1.7, 1.16, 20.97], [-3.08, 5.87, 20.97], [-4.13, 3.02, 21.03], [-0.61, 4.01, 21.04], [-3.27, 0.57, 21.57], [-1.47, 6.45, 21.56], [-0.73, 2.33, 21.67], [-4.07, 4.7, 21.65], [-3.21, 3.51, 22.57], [-1.53, 3.61, 22.59], [-0.55, 5.15, 22.44], [-4.11, 1.88, 22.46], [-4.28, 4.76, 23.39], [-0.7, 2.26, 23.45], [-0.4, 4.03, 23.98], [-4.04, 2.93, 24.0], [-9.24, 3.04, 6.57], [-5.59, 3.97, 6.56], [-5.59, 2.41, 7.09], [-9.24, 4.59, 7.09], [-8.22, 3.44, 7.89], [-6.61, 3.57, 7.88], [-5.67, 5.17, 7.92], [-9.16, 1.84, 7.92], [-9.11, 4.7, 8.77], [-5.72, 2.31, 8.76], [-6.52, 6.45, 8.77], [-8.31, 0.56, 8.76], [-5.63, 4.02, 9.31], [-9.2, 2.99, 9.32], [-8.11, 5.89, 9.38], [-6.72, 1.13, 9.38], [-5.6, 6.93, 10.27], [-9.23, 0.08, 10.27], [-8.21, 1.53, 10.27], [-6.62, 5.48, 10.27], [-6.7, 1.17, 11.14], [-8.13, 5.85, 11.13], [-9.22, 2.99, 11.26], [-5.62, 4.03, 11.26], [-8.28, 0.52, 11.7], [-6.56, 6.5, 11.7], [-5.74, 2.33, 11.83], [-9.09, 4.69, 11.83], [-8.25, 3.44, 12.71], [-6.59, 3.58, 12.71], [-5.58, 5.06, 12.71], [-9.25, 1.96, 12.71], [-9.09, 4.69, 13.58], [-5.74, 2.33, 13.58], [-6.56, 6.5, 13.71], [-8.28, 0.52, 13.71], [-5.62, 4.03, 14.15], [-9.22, 2.99, 14.15], [-8.12, 5.84, 14.28], [-6.71, 1.18, 14.28], [-5.59, 6.95, 15.15], [-9.25, 0.07, 15.15], [-8.24, 1.55, 15.15], [-6.59, 5.47, 15.15], [-6.71, 1.18, 16.02], [-8.12, 5.84, 16.02], [-9.22, 2.99, 16.16], [-5.62, 4.03, 16.16], [-8.28, 0.52, 16.6], [-6.56, 6.5, 16.6], [-5.74, 2.33, 16.73], [-9.09, 4.69, 16.73], [-8.25, 3.44, 17.6], [-6.59, 3.58, 17.6], [-5.58, 5.06, 17.6], [-9.25, 1.96, 17.6], [-9.09, 4.69, 18.47], [-5.74, 2.33, 18.47], [-6.56, 6.5, 18.61], [-8.28, 0.52, 18.61], [-5.62, 4.02, 19.05], [-9.22, 2.99, 19.05], [-8.12, 5.85, 19.16], [-6.7, 1.18, 19.19], [-5.59, 6.94, 20.05], [-9.24, 0.06, 20.04], [-8.22, 1.52, 20.05], [-6.61, 5.48, 20.03], [-6.7, 1.13, 20.95], [-8.11, 5.85, 20.9], [-9.27, 2.96, 20.99], [-5.58, 4.0, 20.97], [-8.31, 0.53, 21.53], [-6.54, 6.45, 21.53], [-5.69, 2.3, 21.6], [-9.09, 4.67, 21.53], [-8.24, 3.37, 22.35], [-6.61, 3.54, 22.38], [-5.68, 5.13, 22.31], [-9.24, 1.81, 22.38], [-9.2, 4.49, 23.15], [-5.52, 2.56, 23.25], [-5.89, 4.2, 23.79], [-9.08, 2.87, 23.79], [-1.68, 0.46, 43.9], [-9.31, 0.4, 42.91], [-2.49, 1.33, 42.62], [-4.17, 0.54, 42.68], [-3.29, 2.9, 41.47], [-1.71, 0.44, 41.23], [-0.8, 2.67, 39.92], [-0.72, 6.12, 39.97], [-2.21, 5.1, 39.97], [-1.61, 0.35, 38.57], [-3.2, 2.69, 38.54], [-9.3, 0.35, 37.15], [-2.63, 1.52, 37.15], [-4.08, 0.42, 37.15], [-3.2, 2.69, 35.77], [-1.62, 0.35, 35.74], [-0.81, 2.69, 34.35], [-0.77, 6.2, 34.35], [-2.21, 5.1, 34.35], [-1.61, 0.35, 32.97], [-3.2, 2.69, 32.94], [-9.3, 0.35, 31.55], [-2.63, 1.52, 31.55], [-4.08, 0.42, 31.55], [-3.25, 2.71, 30.15], [-1.64, 0.36, 30.12], [-0.87, 2.65, 28.87], [-0.71, 6.23, 28.67], [-2.17, 5.09, 28.73], [-1.58, 0.26, 27.32], [-3.31, 2.8, 27.31], [-9.27, 0.07, 25.23], [-2.68, 1.72, 25.76], [-4.08, 0.52, 26.07], [-1.47, 1.38, 24.31], [-4.85, 5.14, 43.9], [-2.41, 5.08, 42.91], [-5.66, 6.01, 42.62], [-7.34, 5.22, 42.68], [-6.74, 0.56, 41.47], [-4.88, 5.12, 41.23], [-4.25, 0.33, 39.92], [-4.17, 3.78, 39.97], [-5.66, 2.76, 39.97], [-4.79, 5.03, 38.57], [-6.65, 0.35, 38.54], [-2.4, 5.03, 37.15], [-5.8, 6.2, 37.15], [-7.25, 5.1, 37.15], [-6.65, 0.35, 35.77], [-4.79, 5.03, 35.74], [-4.26, 0.35, 34.35], [-4.22, 3.86, 34.35], [-5.66, 2.76, 34.35], [-4.79, 5.03, 32.97], [-6.65, 0.35, 32.94], [-2.4, 5.03, 31.55], [-5.8, 6.2, 31.55], [-7.25, 5.1, 31.55], [-6.64, 0.36, 30.07], [-4.79, 5.07, 30.1], [-4.16, 0.33, 28.76], [-4.16, 3.8, 28.76], [-5.69, 2.76, 28.79], [-4.79, 5.07, 27.28], [-6.85, 0.11, 26.63], [-2.25, 5.12, 25.91], [-5.26, 6.12, 25.84], [-6.43, 4.84, 24.95], [-4.04, 5.79, 24.34], [-8.3, 2.8, 43.9], [-5.86, 2.74, 42.91], [-9.11, 3.67, 42.62], [-0.72, 2.88, 42.68], [0.16, 5.24, 41.47], [-8.33, 2.78, 41.23], [-7.43, 5.01, 39.92], [-7.62, 1.44, 39.97], [-9.11, 0.42, 39.97], [-8.24, 2.69, 38.57], [-9.82, 5.03, 38.54], [-5.85, 2.69, 37.15], [-9.26, 3.86, 37.15], [-0.62, 2.76, 37.15], [-9.82, 5.03, 35.77], [-8.24, 2.69, 35.74], [-7.43, 5.03, 34.35], [-7.67, 1.52, 34.35], [-9.11, 0.42, 34.35], [-8.24, 2.69, 32.97], [-9.82, 5.03, 32.94], [-5.85, 2.69, 31.55], [-9.26, 3.86, 31.55], [-0.62, 2.76, 31.55], [-9.76, 4.99, 30.13], [-8.26, 2.65, 30.24], [-7.4, 5.11, 28.69], [-7.75, 1.57, 28.88], [-9.14, 0.42, 28.8], [-8.28, 2.78, 27.55], [-9.69, 5.13, 27.15], [-5.96, 2.55, 26.17], [-9.48, 3.56, 26.12], [-0.89, 2.69, 26.36], [-8.35, 2.51, 24.98]], "largest_force_eV_per_A": 0.031}, "notes_on_the_results": {"warnings": ["The slab of B carries a field, by which its levels are put 0.18 eV higher at the interface than in its middle. The values are less sure for that.", "Alone, the slab of B has states deep in its gap, as a face that isn't fully reconstructed does. Its bare levels, the dipole and the work may therefore be far from a real surface's, and so may the line-up where the crystals hardly bond.", "The slab of BaTiO₃ carries a field, by which its levels are put 0.37 eV lower at the interface than in its middle. The values are less sure for that.", "In the slab of BaTiO₃, the elements' potentials have shifted from the bulk's by amounts that differ by 0.46 eV, and their mean places its edges.", "BaTiO₃'s bare levels, and so the dipole, are those of its partly filled plane, and may be far from a real surface's. So may the line-up, where the crystals hardly bond.", "In r²SCAN's narrower gaps the two crystals' bands overlap, so charge that passes between them may make the offsets too small.", "The joined cell has rearranged, moving an atom of O in BaTiO₃ by 1.3 Å, and another search could end elsewhere."]}, "run_times": ["structure search with the learned potential PET-MAD and D3 (273 atoms): 581 s on 16 vCPUs (Intel Xeon).", "r²SCAN+rVV10 potentials and edges of a bulk crystal in our DFT code, 2 runs (5 to 12 atoms): 4 to 7 s each on 16 vCPUs (AMD EPYC, Intel Xeon).", "HSE06 band edges of a bulk crystal in our DFT code, 2 runs (5 to 12 atoms): 7 to 14 s each on 16 vCPUs (Intel Xeon).", "r²SCAN+rVV10 relaxation of a slab in our DFT code, 3 runs (105 to 273 atoms): 60 to 523 s each on 16 vCPUs (AMD EPYC, Intel Xeon).", "r²SCAN+rVV10 single point of a slab in our DFT code, 3 runs (105 to 273 atoms): 40 to 219 s each on 16 vCPUs (AMD EPYC, Intel Xeon)."]}